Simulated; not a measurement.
{"formula": "Ca4Cu5Sn3", "space_group": "Cm", "property": "Bader charges", "method": {"name": "r²SCAN, with Bader's analysis of the density", "program": "our DFT code", "known_error": "In our tests on over 100 crystals, our DFT code's and VASP's mean charges of an element differed by 0.01 e in the median, and by about 0.3 e at most, in perchlorates, where our DFT code's match a calculation with all the electrons."}, "notes": ["Sites are numbered by element in the order of the structure's list, and are given only where an element's atoms differ by 0.05 e or more.", "A Bader charge is not an oxidation state: in a salt it's usually smaller, and in an alloy it also counts how the atoms share the space.", "Our own script averages the atoms' charges, and gives any maximum of the density on a bond between two like atoms of a non-metal or metalloid to those atoms.", "Electrons between the atoms, as in an electride, count as an atom's unless the density has a maximum there.", "The values leave out spin–orbit coupling."], "caution": "The crystal's structure or ground state is in some doubt; see the notes after the results.", "structure": {"cell": {"a": 10.803, "b": 4.522, "c": 10.505, "beta": 93.45}, "sites": [["Ca", "2a", 0, 0, 0], ["Ca", "2a", 0.1944, 0, 0.2791], ["Ca", "2a", 0.4955, 0, 0.4718], ["Ca", "2a", 0.7034, 0, 0.7852], ["Cu", "2a", 0.203, 0, 0.5738], ["Cu", "2a", 0.4103, 0, 0.7874], ["Cu", "2a", 0.4897, 0, 0.1849], ["Cu", "2a", 0.7041, 0, 0.0883], ["Cu", "2a", 0.9038, 0, 0.2599], ["Sn", "2a", 0.295, 0, 1.0032], ["Sn", "2a", 0.7912, 0, 0.487], ["Sn", "2a", 0.9929, 0, 0.6932]], "relaxed_in": "r²SCAN", "starting_structure": "a guess, made by putting other elements into a known structure and scaling its cell"}, "values": {"mean_charges_e": {"Ca": 1.37, "Cu": -0.61, "Sn": -0.81}, "charges_of_unlike_sites_e": {"Cu1": -0.55, "Cu2": -0.54, "Cu3": -0.73, "Cu4": -0.61, "Cu5": -0.61, "Sn1": -0.84, "Sn2": -0.83, "Sn3": -0.76}, "mean_basin_volumes_Å3": {"Ca": 14.3, "Cu": 21.3, "Sn": 30.8}}, "ground_state": {"method": "r²SCAN", "program": "our DFT code", "energy_above_hull_meV_per_atom": 80, "magnetic_order": "none"}, "notes_on_the_results": {"notes": ["The remaining notes are on the crystal's structure and ground state.", "The crystal's relaxation moved far from the starting structure."]}, "run_times": {"this_property": ["Our DFT code, r²SCAN single point with Bader charges (12 atoms, 384 k-points): 38 s on 16 vCPUs (AMD EPYC)."]}}